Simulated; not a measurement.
{"formula": "Zr4IrAu", "space_group": "P4/mmm", "property": "Bader charges", "method": {"name": "r²SCAN, with Bader's analysis of the density", "program": "our DFT code", "known_error": "In our tests on over 100 crystals, our DFT code's and VASP's mean charges of an element differed by 0.01 e in the median, and by about 0.3 e at most, in perchlorates, where our DFT code's match a calculation with all the electrons."}, "notes": ["Sites are numbered by element in the order of the structure's list, and are given only where an element's atoms differ by 0.05 e or more.", "A Bader charge is not an oxidation state: in a salt it's usually smaller, and in an alloy it also counts how the atoms share the space.", "Our own script averages the atoms' charges, and gives any maximum of the density on a bond between two like atoms of a non-metal or metalloid to those atoms.", "Electrons between the atoms, as in an electride, count as an atom's unless the density has a maximum there.", "The values leave out spin–orbit coupling."], "values": {"mean_charges_e": {"Zr": 0.86, "Ir": -1.96, "Au": -1.49}, "charges_of_unlike_sites_e": {"Zr1": 0.57, "Zr2": 1.15}, "mean_basin_volumes_Å3": {"Zr": 17.8, "Ir": 25.1, "Au": 25.7}}, "structure": {"cell": {"a": 3.312, "c": 11.103}, "sites": [["Zr", "2g", 0, 0, 0.333], ["Zr", "2h", 0.5, 0.5, 0.1466], ["Ir", "1a", 0, 0, 0], ["Au", "1d", 0.5, 0.5, 0.5]], "relaxed_in": "r²SCAN", "starting_structure": "a guess, made by putting other elements into a known structure and scaling its cell"}, "ground_state": {"method": "r²SCAN", "program": "our DFT code", "energy_above_hull_meV_per_atom": 54, "magnetic_order": "none"}, "run_times": {"this_property": ["Our DFT code, r²SCAN single point with Bader charges (6 atoms, 726 k-points): 23 s on 4 vCPUs (Intel Xeon)."]}}